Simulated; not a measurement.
{"formula": "Ba2Mo2N5", "space_group": "C2/m", "property": "Bader charges", "method": {"name": "r²SCAN, with Bader's analysis of the density", "program": "our DFT code", "known_error": "In our tests on over 100 crystals, our DFT code's and VASP's mean charges of an element differed by 0.01 e in the median, and by about 0.3 e at most, in perchlorates, where our DFT code's match a calculation with all the electrons."}, "notes": ["Sites are numbered by element in the order of the structure's list, and are given only where an element's atoms differ by 0.05 e or more.", "A Bader charge is not an oxidation state: in a salt it's usually smaller, and in an alloy it also counts how the atoms share the space.", "Our own script averages the atoms' charges, and gives any maximum of the density on a bond between two like atoms of a non-metal or metalloid to those atoms.", "Electrons between the atoms, as in an electride, count as an atom's unless the density has a maximum there."], "values": {"mean_charges_e": {"Ba": 1.47, "Mo": 2.11, "N": -1.43}, "charges_of_unlike_sites_e": {"N1": -1.49, "N2": -1.35, "N3": -1.49}, "mean_basin_volumes_Å3": {"Ba": 24.9, "Mo": 11.3, "N": 15.7}}, "structure": {"cell": {"a": 11.639, "b": 3.974, "c": 6.652, "beta": 100.83}, "sites": [["Ba", "4i", 0.4131, 0, 0.6843], ["Mo", "4i", 0.1491, 0, 0.8999], ["N", "2a", 0, 0, 0], ["N", "4i", 0.1231, 0, 0.6309], ["N", "4i", 0.3245, 0, 0.0221]], "relaxed_in": "r²SCAN", "starting_structure": "a guess, made by putting other elements into another crystal's structure, and relaxing or resizing it with learned potentials"}, "ground_state": {"method": "r²SCAN", "program": "our DFT code", "energy_above_hull_meV_per_atom": 0, "magnetic_order": "none"}, "run_times": {"this_property": ["Our DFT code, r²SCAN single point with Bader charges (9 atoms, 640 k-points): 13 s on 16 vCPUs (AMD EPYC)."]}}